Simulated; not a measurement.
{"material": "Ia-3 Mg₃P₂(110) on P4₂/mnm MnF₂(100)", "family": "junctions of semiconductors and insulators", "design": {"substrate": "MnF2", "film": "Mg3P2", "fit": 1}, "method": "One abrupt interface between two stoichiometric slabs in vacuum, at 0 K, with the film strained to the substrate. Indices are on the axes of each space group's standard setting. Each crystal was relaxed beforehand in r²SCAN+rVV10 in VASP. The learned potential PET-MAD ranked its faces and endings, and with D3 chose the arrangement, and but for magnetic metals and some other magnets set the film's thinning and inner displacements and each slab's far face, which DFT holds as they are. r²SCAN+rVV10 in our DFT code (PAW, 480 eV, dipole correction) relaxed up to 6 Å on each side of the interface, and the same atoms of each slab alone, for up to three pairs of endings. The values are those of the pair with the highest work of separation less the cost of its two cuts, which is the potential's less what the bare slabs gain in DFT. Band edges are those of the unstrained bulk crystals in HSE06, plus any spin–orbit shift from r²SCAN in VASP, lined up by the atoms' potentials in each slab's middle, and followed to the interface along any field there.", "check_against_measurements": {"summary": "The valence offsets were compared with published measurements on 103 pairs, whatever face was measured, and the conduction offsets on 40, many of them derived from measured gaps. They were 0.91 and 0.93 eV off (root mean square). Half of the valence offsets were within 0.38 eV, but 19 missed by over 1 eV, and the worst by 3.9 eV. Sorted afterwards, those with a face that is said to be made neutral by a partly filled plane, or with a warning of a field, did no better than predicting no change, and those with a gap of over 6 eV were about 1.2 eV off. The work and the dipole are unchecked. About a fifth of the library was added after this comparison: most of its magnets, ordered alloys and semimetals, every crystal of over 24 atoms, and those with Pr, Nd or a noble gas.", "properties": {"valence offset": {"bar": "missed, with a mean error in a change of 0.92 eV, against a bar of 0.35 and 1.76 for predicting no change", "least_change_taken_as_resolved": "0.95 eV"}, "conduction offset": {"bar": "missed, with a mean error in a change of 0.70 eV, against a bar of 0.35 and 1.42 for predicting no change", "least_change_taken_as_resolved": "0.95 eV"}}}, "warnings": ["HSE06 can miss a magnet's gap by over 1 eV. It makes those of iron(III)'s and chromium(III)'s oxides too wide, and those of manganese(II)'s compounds too narrow.", "Only those faces of Mg₃P₂ that have small cells were tried, so it may have one of lower energy.", "Nothing tests how far the two crystals would react in time, or whether this interface could be grown. Other faces, endings or oxygen contents can give very different values."], "caution": "Some of these results are doubtful; see the notes after them.", "substrate": {"formula": "MnF2", "space_group": "P4_2/mnm", "lattice_lengths_A": [4.835, 4.835, 3.29], "face": "(100)", "cells_in_the_ending": 1, "outer_planes_before_relaxing": "F, Mn at 0.9 Å, F at 1.9 Å, F at 2.4 Å", "on_the_relaxed_bare_face": "each element's outermost atom lies at a depth of 0.0 Å for F and 0.9 Å for Mn", "space_group_note": "The group is that without the spins. The cell was relaxed in a magnetic order of lower symmetry.", "hse06_gap_eV": 4.82, "r2scan_rvv10_gap_without_spin_orbit_coupling_eV": 2.88, "spin_orbit_coupling_included": false, "bare_ionisation_energy_eV": 7.56, "bare_electron_affinity_eV": 2.74}, "film": {"formula": "Mg3P2", "space_group": "Ia-3", "lattice_lengths_A": [11.969, 11.969, 11.969], "face": "(110)", "cells_in_the_ending": 1, "outer_planes_before_relaxing": "Mg₃P₃, Mg₃P at 0.5 Å, Mg₄P₃ at 2.3 Å, Mg₂P at 2.5 Å", "on_the_relaxed_bare_face": "each element's outermost atom lies at a depth of 0.0 Å for P and 0.2 Å for Mg", "note": "The lattice lengths are the unstrained crystal's, and the bare levels the strained film's.", "hse06_gap_eV": 2.23, "r2scan_rvv10_gap_without_spin_orbit_coupling_eV": 1.91, "spin_orbit_coupling_included": false, "bare_ionisation_energy_eV": 5.33, "bare_electron_affinity_eV": 3.1}, "fit": "1 cell of Mg₃P₂(110) on 6 of MnF₂(100), with [1-11] along [001], in 95.4 Å² and 244 atoms; the film is strained by −1.0% and −4.8% in the plane and +1.8% along its normal", "values": {"valence_offset_eV": 1.9, "conduction_offset_eV": -0.69, "work_of_separation_J_per_m2": 1.32, "shortest_distance_across_A": 1.91, "interface_dipole_eV": -0.33, "alignment": "straddling (type I), with the lower conduction edge in Mg₃P₂ and the higher valence edge in Mg₃P₂"}, "standard_errors": {}, "definitions": {"valence_offset_eV": "The film's valence edge less the substrate's.", "conduction_offset_eV": "The film's conduction edge less the substrate's.", "work_of_separation_J_per_m2": "The energy to part the interface into two relaxed slabs, with the film still strained.", "shortest_distance_across_A": "The shortest distance between an atom of the substrate and one of the film.", "interface_dipole_eV": "How far joining raises the film's levels against the substrate's, from where a common vacuum level puts them."}, "search": ["the learned potential PET-MAD, with D3's dispersion, relaxed 32 placings of 2 pairs of endings, and has a work of separation of 0.79 J/m² for this one", "MnF₂ ends, before relaxing and in one cell of its face, in F, Mn at 0.9 Å, F at 1.9 Å, F at 2.4 Å", "Mg₃P₂ ends, before relaxing and in one cell of its face, in Mg₃P₃, Mg₃P at 0.5 Å, Mg₄P₃ at 2.3 Å, Mg₂P at 2.5 Å", "the potential has no spin, and was given Zn in place of Mn", "in the search, magnetic MnF₂ kept its bulk's structure throughout"], "other_endings": ["in the same DFT with Mg₃P₂ ending in Mg₄P₃, Mg₂P at 0.4 Å, Mg₃P₃ at 2.2 Å, Mg₃P at 2.5 Å, which ranks 0.18 J/m² behind: valence offset +1.49 eV, conduction offset −1.09 eV, dipole −0.61 eV and work of separation 1.15 J/m², with a bare ionisation energy of 5.45 eV for Mg₃P₂ and Mg–F nearest across (its joined cell's furthest atom, of F, moved 2.77 Å; less sure, for a rearranged joined cell, the start of a reaction or of mixing and an unsettled relaxation)"], "bonding": "shortest distance across 1.91 Å (Mg–F, the film's atom first); contacts within 1.17 times their covalent radii and 0.7 Å of both atoms' shortest: Mg–F 9.4 per nm² at 1.91–2.12 Å, P–Mn 5.2 per nm² at 2.35–2.59 Å", "magnetism": ["bulk MnF₂ is antiferromagnetic, with 4.6 µB on Mn, which came lowest from 7 collinear starts in VASP's r²SCAN before it was relaxed, by 15 meV for each magnetic atom; longer and non-collinear orders weren't tried, and the real crystal's may differ", "in our DFT code's spheres, which differ from VASP's, its magnetic atoms nearest the interface have 4.0 to 4.1 µB on Mn, against 4.1 µB on Mn at the bare face; inside the slab they have 4.2 µB on Mn", "MnF₂'s cells are counted as magnetic ones, and its slab's moments needn't cancel", "with spins started as in the bulk, the joined cell has 0.0 µB, and its parts 0.0"], "moments_of_the_structures_atoms_bohr_magnetons": [-0.07, -4.18, -0.02, 0.02, 4.2, 0.03, -0.03, -4.2, -0.03, 0.03, 4.2, 0.03, -0.03, -4.2, -0.03, 0.03, 4.17, 0.02, -0.01, -4.11, -0.01, 0.03, 4.11, 0.02, -0.07, -4.18, -0.02, 0.02, 4.2, 0.03, -0.03, -4.2, -0.03, 0.03, 4.2, 0.03, -0.03, -4.2, -0.03, 0.03, 4.15, 0.03, -0.04, -4.24, -0.06, 0.04, 4.0, 0.07, -0.07, -4.18, -0.02, 0.02, 4.2, 0.03, -0.03, -4.2, -0.03, 0.03, 4.2, 0.03, -0.03, -4.2, -0.03, 0.03, 4.2, 0.03, -0.02, -4.09, -0.02, 0.01, 4.03, 0.07, -0.07, -4.18, -0.02, 0.02, 4.2, 0.03, -0.03, -4.2, -0.03, 0.03, 4.2, 0.03, -0.03, -4.2, -0.03, 0.03, 4.18, 0.02, -0.03, -4.12, -0.02, 0.03, 4.07, 0.03, -0.07, -4.18, -0.02, 0.02, 4.2, 0.03, -0.03, -4.2, -0.03, 0.03, 4.2, 0.03, -0.03, -4.2, -0.03, 0.03, 4.2, 0.04, -0.02, -4.18, -0.02, 0.04, 4.06, 0.05, -0.07, -4.18, -0.02, 0.02, 4.2, 0.03, -0.03, -4.2, -0.03, 0.03, 4.2, 0.03, -0.03, -4.2, -0.03, 0.03, 4.19, 0.03, -0.02, -4.15, -0.07, 0.04, 3.96, 0.04, -0.0, -0.0, 0.0, 0.0, -0.0, 0.0, -0.0, 0.0, 0.0, -0.0, 0.0, 0.0, 0.0, 0.0, 0.0, 0.0, 0.0, 0.0, 0.0, 0.0, 0.0, 0.0, 0.0, 0.0, 0.0, -0.0, 0.0, 0.0, 0.0, 0.0, 0.0, 0.0, 0.0, 0.0, 0.0, 0.0, 0.0, 0.0, 0.0, 0.0, 0.0, 0.0, 0.0, 0.0, 0.0, 0.0, 0.0, 0.0, 0.0, 0.0, 0.0, 0.0, 0.0, 0.0, 0.0, 0.0, 0.0, 0.0, 0.0, 0.0, 0.0, 0.0, 0.0, 0.0, 0.0, 0.0, 0.0, 0.0, 0.0, 0.0, 0.0, 0.0, 0.0, 0.0, 0.0, 0.0, 0.0, 0.0, 0.0, 0.0, 0.01, 0.0, 0.0, 0.0, 0.01, 0.01, 0.01, 0.0, 0.01, 0.01, 0.0, 0.01, 0.01, 0.0, 0.03, 0.01, 0.0, 0.02, 0.0, 0.0], "structure": {"cell_A": [[-9.869, 0.0, 0.0], [-3.29, -9.671, 0.0], [0.0, 0.0, 53.76]], "symbols": "F Mn F F Mn F F Mn F F Mn F F Mn F F Mn F F Mn F F Mn F F Mn F F Mn F F Mn F F Mn F F Mn F F Mn F F Mn F F Mn F F Mn F F Mn F F Mn F F Mn F F Mn F F Mn F F Mn F F Mn F F Mn F F Mn F F Mn F F Mn F F Mn F F Mn F F Mn F F Mn F F Mn F F Mn F F Mn F F Mn F F Mn F F Mn F F Mn F F Mn F F Mn F F Mn F F Mn F F Mn F F Mn F F Mn F F Mn F F Mn F P Mg Mg Mg P P Mg Mg Mg P Mg Mg P Mg P P Mg P Mg Mg P Mg Mg Mg P P Mg Mg Mg P Mg Mg P Mg P P Mg P Mg Mg P Mg Mg Mg P P Mg Mg Mg P Mg Mg P Mg P P Mg P Mg Mg P Mg Mg Mg P P Mg Mg Mg P Mg Mg P Mg P P Mg P Mg Mg P Mg Mg Mg P P Mg Mg Mg P Mg Mg P Mg P P Mg P Mg Mg", "substrate_atoms": 144, "positions_from_the_learned_potential_A": [[-9.87, -3.37, 6.73], [-8.22, -2.42, 7.68], [-9.87, -1.47, 8.63], [-8.22, -3.89, 9.15], [-0.0, -0.0, 10.1], [-8.22, -0.95, 11.05], [-9.87, -3.37, 11.57], [-8.22, -2.42, 12.52], [-9.87, -1.47, 13.46], [-8.22, -3.89, 13.99], [-0.0, -0.0, 14.93], [-8.22, -0.95, 15.88], [-9.87, -3.37, 16.4], [-8.22, -2.42, 17.35], [-9.87, -1.47, 18.3], [-8.22, -3.89, 18.82], [0.0, 0.0, 19.77], [-8.22, -0.95, 20.72], [-9.87, -3.37, 21.24], [-8.22, -2.42, 22.19], [-9.87, -1.47, 23.14], [-8.22, -3.89, 23.66], [-9.87, -4.84, 24.61], [-8.22, -0.95, 25.55], [-6.58, -3.37, 6.73], [-4.93, -2.42, 7.68], [-6.58, -1.47, 8.63], [-4.93, -3.89, 9.15], [-6.58, -0.0, 10.1], [-4.93, -0.95, 11.05], [-6.58, -3.37, 11.57], [-4.93, -2.42, 12.52], [-6.58, -1.47, 13.46], [-4.93, -3.89, 13.99], [-6.58, -0.0, 14.93], [-4.93, -0.95, 15.88], [-6.58, -3.37, 16.4], [-4.93, -2.42, 17.35], [-6.58, -1.47, 18.3], [-4.93, -3.89, 18.82], [-6.58, 0.0, 19.77], [-4.93, -0.95, 20.72], [-6.58, -3.37, 21.24], [-4.93, -2.42, 22.19], [-6.58, -1.47, 23.14], [-4.93, -3.89, 23.66], [-6.58, -4.84, 24.61], [-4.93, -0.95, 25.55], [-9.87, -8.2, 6.73], [-8.22, -7.25, 7.68], [-9.87, -6.31, 8.63], [-8.22, -8.72, 9.15], [-9.87, -4.84, 10.1], [-8.22, -5.78, 11.05], [-9.87, -8.2, 11.57], [-8.22, -7.25, 12.52], [-9.87, -6.31, 13.46], [-8.22, -8.72, 13.99], [-9.87, -4.84, 14.93], [-8.22, -5.78, 15.88], [-9.87, -8.2, 16.4], [-8.22, -7.25, 17.35], [-9.87, -6.31, 18.3], [-8.22, -8.72, 18.82], [-9.87, -4.84, 19.77], [-8.22, -5.78, 20.72], [-9.87, -8.2, 21.24], [-8.22, -7.25, 22.19], [-9.87, -6.31, 23.14], [-8.22, -8.72, 23.66], [-6.58, 0.0, 24.61], [-8.22, -5.78, 25.55], [-3.29, -3.37, 6.73], [-1.64, -2.42, 7.68], [-3.29, -1.47, 8.63], [-1.64, -3.89, 9.15], [-3.29, -0.0, 10.1], [-1.64, -0.95, 11.05], [-3.29, -3.37, 11.57], [-1.64, -2.42, 12.52], [-3.29, -1.47, 13.46], [-1.64, -3.89, 13.99], [-3.29, -0.0, 14.93], [-1.64, -0.95, 15.88], [-3.29, -3.37, 16.4], [-1.64, -2.42, 17.35], [-3.29, -1.47, 18.3], [-1.64, -3.89, 18.82], [-3.29, 0.0, 19.77], [-1.64, -0.95, 20.72], [-3.29, -3.37, 21.24], [-1.64, -2.42, 22.19], [-3.29, -1.47, 23.14], [-1.64, -3.89, 23.66], [-3.29, -4.84, 24.61], [-1.64, -0.95, 25.55], [-6.58, -8.2, 6.73], [-4.93, -7.25, 7.68], [-6.58, -6.31, 8.63], [-4.93, -8.72, 9.15], [-6.58, -4.84, 10.1], [-4.93, -5.78, 11.05], [-6.58, -8.2, 11.57], [-4.93, -7.25, 12.52], [-6.58, -6.31, 13.46], [-4.93, -8.72, 13.99], [-6.58, -4.84, 14.93], [-4.93, -5.78, 15.88], [-6.58, -8.2, 16.4], [-4.93, -7.25, 17.35], [-6.58, -6.31, 18.3], [-4.93, -8.72, 18.82], [-6.58, -4.84, 19.77], [-4.93, -5.78, 20.72], [-6.58, -8.2, 21.24], [-4.93, -7.25, 22.19], [-6.58, -6.31, 23.14], [-4.93, -8.72, 23.66], [-3.29, 0.0, 24.61], [-4.93, -5.78, 25.55], [-3.29, -8.2, 6.73], [-11.51, -7.25, 7.68], [-3.29, -6.31, 8.63], [-11.51, -8.72, 9.15], [-3.29, -4.84, 10.1], [-11.51, -5.78, 11.05], [-3.29, -8.2, 11.57], [-11.51, -7.25, 12.52], [-3.29, -6.31, 13.46], [-11.51, -8.72, 13.99], [-3.29, -4.84, 14.93], [-11.51, -5.78, 15.88], [-3.29, -8.2, 16.4], [-11.51, -7.25, 17.35], [-3.29, -6.31, 18.3], [-11.51, -8.72, 18.82], [-3.29, -4.84, 19.77], [-11.51, -5.78, 20.72], [-3.29, -8.2, 21.24], [-11.51, -7.25, 22.19], [-3.29, -6.31, 23.14], [-11.51, -8.72, 23.66], [0.0, 0.0, 24.61], [-11.51, -5.78, 25.55], [-6.26, -7.95, 47.03], [-7.48, -3.01, 46.64], [-10.2, -5.96, 46.67], [-5.22, -5.77, 46.68], [-2.79, -6.14, 46.77], [-6.18, -1.03, 46.77], [-2.4, -3.79, 46.18], [-3.95, -8.4, 46.37], [-3.88, -0.42, 46.43], [-9.83, -3.5, 46.55], [-10.32, -9.38, 44.89], [-7.08, -7.18, 44.78], [-6.4, -4.6, 44.82], [-10.34, -1.88, 44.64], [-2.97, -2.0, 44.56], [-9.58, -6.98, 44.48], [-5.47, -2.28, 44.58], [-12.78, -9.25, 44.29], [-12.08, -6.76, 44.32], [-8.88, -4.56, 44.29], [-6.13, -0.79, 42.6], [-2.28, -3.49, 42.54], [-5.6, -5.42, 42.54], [-3.62, -0.65, 42.46], [-6.47, -7.86, 42.37], [-9.67, -3.11, 42.4], [-4.06, -8.23, 42.26], [-9.01, -7.99, 42.21], [-8.53, -0.87, 42.25], [-3.11, -5.81, 42.18], [-8.77, -4.47, 40.52], [-5.71, -2.04, 40.48], [-3.16, -2.18, 40.48], [-11.83, -7.06, 40.26], [-6.29, -4.52, 40.24], [-12.87, -9.36, 40.24], [-0.74, -1.99, 40.22], [-9.42, -6.87, 40.01], [-6.87, -7.0, 40.0], [-3.81, -4.58, 39.96], [-9.48, -3.22, 38.31], [-4.03, -8.2, 38.21], [-3.58, -1.1, 38.23], [-8.53, -0.82, 38.2], [-6.12, -1.16, 38.1], [-2.9, -5.95, 38.08], [-8.98, -8.37, 37.98], [-7.0, -3.59, 37.96], [-10.3, -5.52, 37.94], [-6.44, -8.27, 37.86], [-3.73, -4.51, 36.21], [-10.38, -2.33, 36.14], [-12.95, -9.5, 36.15], [-7.1, -6.67, 35.99], [-9.58, -6.94, 35.93], [-3.0, -2.1, 35.93], [-12.06, -7.21, 35.87], [-6.2, -4.38, 35.71], [-5.49, -1.88, 35.72], [-5.55, -9.37, 35.66], [-2.85, -5.61, 34.0], [-8.86, -8.36, 33.93], [-8.87, -0.62, 33.9], [-10.18, -5.51, 33.88], [-9.75, -3.05, 33.76], [-6.39, -7.93, 33.79], [-7.34, -3.4, 33.66], [-2.42, -3.11, 33.63], [-5.25, -5.69, 33.65], [-6.39, -1.0, 33.55], [-5.49, -9.31, 31.89], [-2.42, -6.96, 31.94], [-9.74, -7.03, 31.94], [-5.29, -2.22, 31.58], [-12.85, -9.41, 31.61], [-6.31, -4.52, 31.62], [-7.33, -6.83, 31.59], [-2.87, -2.01, 31.45], [-10.16, -2.19, 31.36], [-10.36, -9.39, 31.25], [-6.23, -8.1, 29.72], [-7.37, -3.32, 29.57], [-10.16, -5.98, 29.74], [-5.2, -5.55, 29.55], [-2.81, -6.05, 29.64], [-6.22, -1.1, 29.31], [-2.4, -3.65, 29.57], [-3.78, -8.37, 29.38], [-3.69, -0.85, 29.17], [-9.78, -3.39, 29.14], [-10.98, -9.48, 27.67], [-7.01, -7.05, 27.63], [-6.43, -4.53, 27.56], [-0.96, -1.48, 27.32], [-3.03, -2.77, 27.42], [-9.52, -7.36, 27.69], [-5.33, -2.31, 27.05], [-3.4, -8.74, 26.96], [-11.95, -6.63, 27.24], [-8.85, -4.91, 27.34]], "relaxed_positions_A": [[-9.87, -3.37, 6.73], [-8.22, -2.42, 7.68], [-9.87, -1.47, 8.63], [-8.22, -3.89, 9.15], [0.0, 0.0, 10.1], [-8.22, -0.95, 11.05], [-9.87, -3.37, 11.57], [-8.22, -2.42, 12.52], [-9.87, -1.47, 13.46], [-8.22, -3.89, 13.99], [0.0, 0.0, 14.93], [-8.22, -0.95, 15.88], [-9.87, -3.37, 16.4], [-8.22, -2.42, 17.35], [-9.87, -1.47, 18.3], [-8.22, -3.89, 18.82], [0.0, 0.0, 19.77], [-8.25, -0.99, 20.66], [-9.82, -3.53, 21.5], [-8.06, -2.24, 22.22], [-9.86, -1.53, 23.18], [-7.84, -3.73, 23.58], [-9.78, -4.44, 23.73], [-7.3, -1.48, 25.89], [-6.58, -3.37, 6.73], [-4.93, -2.42, 7.68], [-6.58, -1.47, 8.63], [-4.93, -3.89, 9.15], [-6.58, 0.0, 10.1], [-4.93, -0.95, 11.05], [-6.58, -3.37, 11.57], [-4.93, -2.42, 12.52], [-6.58, -1.47, 13.46], [-4.93, -3.89, 13.99], [-6.58, 0.0, 14.93], [-4.93, -0.95, 15.88], [-6.58, -3.37, 16.4], [-4.93, -2.42, 17.35], [-6.58, -1.47, 18.3], [-4.93, -3.89, 18.82], [-6.58, 0.0, 19.77], [-4.91, -0.93, 20.78], [-6.5, -3.27, 21.22], [-4.93, -2.37, 22.36], [-6.51, -1.2, 23.17], [-5.01, -3.81, 23.95], [-6.63, -5.07, 24.71], [-4.91, -0.85, 25.49], [-9.87, -8.2, 6.73], [-8.22, -7.25, 7.68], [-9.87, -6.31, 8.63], [-8.22, -8.72, 9.15], [-9.87, -4.84, 10.1], [-8.22, -5.78, 11.05], [-9.87, -8.2, 11.57], [-8.22, -7.25, 12.52], [-9.87, -6.31, 13.46], [-8.22, -8.72, 13.99], [-9.87, -4.84, 14.93], [-8.22, -5.78, 15.88], [-9.87, -8.2, 16.4], [-8.22, -7.25, 17.35], [-9.87, -6.31, 18.3], [-8.22, -8.72, 18.82], [-9.87, -4.84, 19.77], [-8.2, -5.8, 20.67], [-9.9, -8.26, 21.24], [-8.2, -7.3, 22.14], [-9.95, -6.17, 22.71], [-8.16, -8.52, 23.71], [-6.38, 0.41, 24.77], [-8.68, -5.79, 24.85], [-3.29, -3.37, 6.73], [-1.64, -2.42, 7.68], [-3.29, -1.47, 8.63], [-1.64, -3.89, 9.15], [-3.29, 0.0, 10.1], [-1.64, -0.95, 11.05], [-3.29, -3.37, 11.57], [-1.64, -2.42, 12.52], [-3.29, -1.47, 13.46], [-1.64, -3.89, 13.99], [-3.29, 0.0, 14.93], [-1.64, -0.95, 15.88], [-3.29, -3.37, 16.4], [-1.64, -2.42, 17.35], [-3.29, -1.47, 18.3], [-1.64, -3.89, 18.82], [-3.29, 0.0, 19.77], [-1.63, -1.02, 20.66], [-3.36, -3.32, 21.25], [-1.71, -2.39, 22.13], [-3.21, -1.55, 23.35], [-1.85, -3.86, 23.59], [-3.28, -4.48, 25.04], [0.18, -3.49, 25.64], [-6.58, -8.2, 6.73], [-4.93, -7.25, 7.68], [-6.58, -6.31, 8.63], [-4.93, -8.72, 9.15], [-6.58, -4.84, 10.1], [-4.93, -5.78, 11.05], [-6.58, -8.2, 11.57], [-4.93, -7.25, 12.52], [-6.58, -6.31, 13.46], [-4.93, -8.72, 13.99], [-6.58, -4.84, 14.93], [-4.93, -5.78, 15.88], [-6.58, -8.2, 16.4], [-4.93, -7.25, 17.35], [-6.58, -6.31, 18.3], [-4.93, -8.72, 18.82], [-6.58, -4.84, 19.77], [-4.93, -5.84, 20.69], [-6.53, -8.2, 21.21], [-4.93, -7.3, 22.31], [-6.54, -6.26, 23.1], [-5.09, -8.89, 23.71], [-2.85, -0.78, 25.25], [-3.96, -6.33, 25.56], [-3.29, -8.2, 6.73], [-11.51, -7.25, 7.68], [-3.29, -6.31, 8.63], [-11.51, -8.72, 9.15], [-3.29, -4.84, 10.1], [-11.51, -5.78, 11.05], [-3.29, -8.2, 11.57], [-11.51, -7.25, 12.52], [-3.29, -6.31, 13.46], [-11.51, -8.72, 13.99], [-3.29, -4.84, 14.93], [-11.51, -5.78, 15.88], [-3.29, -8.2, 16.4], [-11.51, -7.25, 17.35], [-3.29, -6.31, 18.3], [-11.51, -8.72, 18.82], [-3.29, -4.84, 19.77], [-11.53, -5.84, 20.58], [-3.33, -8.44, 21.42], [-11.57, -7.26, 22.1], [-3.26, -6.3, 23.01], [-11.43, -8.67, 23.71], [0.01, 0.15, 24.35], [-11.4, -5.52, 25.77], [-6.54, -8.43, 46.65], [-7.76, -3.49, 46.26], [-10.47, -6.44, 46.29], [-5.5, -6.26, 46.3], [-3.07, -6.62, 46.39], [-6.46, -1.51, 46.4], [-2.67, -4.27, 45.8], [-4.23, -8.88, 45.99], [-4.16, -0.9, 46.05], [-10.1, -3.98, 46.17], [-10.6, -9.86, 44.51], [-7.36, -7.66, 44.4], [-6.67, -5.09, 44.44], [-10.62, -2.36, 44.26], [-3.25, -2.49, 44.18], [-9.86, -7.46, 44.1], [-5.75, -2.76, 44.21], [-13.06, -9.73, 43.91], [-12.36, -7.24, 43.94], [-9.16, -5.04, 43.91], [-6.41, -1.27, 42.22], [-2.56, -3.97, 42.16], [-5.87, -5.9, 42.16], [-3.89, -1.13, 42.08], [-6.74, -8.35, 41.99], [-9.95, -3.59, 42.02], [-4.34, -8.71, 41.88], [-9.29, -8.47, 41.84], [-8.81, -1.35, 41.87], [-3.39, -6.3, 41.8], [-9.05, -4.95, 40.14], [-5.99, -2.52, 40.1], [-3.44, -2.66, 40.1], [-12.11, -7.54, 39.88], [-6.57, -5.0, 39.86], [-13.15, -9.84, 39.86], [-1.02, -2.47, 39.85], [-9.7, -7.35, 39.63], [-7.15, -7.48, 39.62], [-4.09, -5.06, 39.59], [-9.76, -3.7, 37.93], [-4.31, -8.68, 37.84], [-3.86, -1.58, 37.85], [-8.81, -1.3, 37.82], [-6.4, -1.64, 37.72], [-3.18, -6.43, 37.7], [-9.26, -8.86, 37.6], [-7.28, -4.08, 37.59], [-10.58, -6.0, 37.56], [-6.72, -8.75, 37.49], [-4.01, -4.99, 35.83], [-10.66, -2.81, 35.76], [-13.23, -9.98, 35.77], [-7.38, -7.16, 35.61], [-9.86, -7.42, 35.55], [-3.28, -2.59, 35.55], [-12.33, -7.69, 35.5], [-6.48, -4.87, 35.34], [-5.77, -2.37, 35.34], [-5.83, -9.85, 35.28], [-3.12, -6.09, 33.62], [-9.14, -8.84, 33.55], [-9.14, -1.1, 33.52], [-10.46, -5.99, 33.51], [-10.03, -3.53, 33.39], [-6.67, -8.41, 33.41], [-7.61, -3.88, 33.29], [-2.7, -3.59, 33.25], [-5.53, -6.17, 33.27], [-6.67, -1.48, 33.18], [-5.79, -9.82, 31.52], [-2.72, -7.38, 31.49], [-10.04, -7.52, 31.52], [-5.55, -2.72, 31.24], [-13.15, -9.89, 31.19], [-6.56, -5.02, 31.23], [-7.63, -7.28, 31.26], [-3.12, -2.54, 30.97], [-10.43, -2.72, 30.98], [-10.64, -9.91, 30.96], [-6.56, -8.52, 29.34], [-7.6, -3.87, 29.14], [-10.44, -6.64, 29.21], [-5.5, -6.09, 29.15], [-3.1, -6.53, 29.09], [-6.47, -1.63, 29.06], [-2.65, -4.09, 28.98], [-4.1, -8.85, 29.0], [-3.99, -1.21, 28.86], [-10.01, -4.1, 28.88], [-11.16, -10.06, 27.4], [-7.53, -7.47, 27.32], [-6.67, -5.07, 27.11], [-0.69, -2.47, 27.0], [-3.2, -2.74, 26.85], [-9.93, -7.91, 26.97], [-5.75, -2.47, 26.58], [-3.75, -9.65, 26.65], [-12.4, -7.06, 26.6], [-9.49, -5.27, 26.55]], "largest_force_eV_per_A": 0.288}, "notes_on_the_results": {"warnings": ["The joined cell has rearranged, moving an atom of F in MnF₂ by 3.1 Å, and another search could end elsewhere.", "The crystals have begun to react or mix, and the values include that. These atoms have lost at least half of their shortest bonds to their own crystal, and are bonded to the other: 4 F of MnF₂ (from Mn to Mg).", "Relaxation hadn't settled in the joined cell (0.29 eV/Å)."]}, "run_times": ["structure search with the learned potential PET-MAD and D3 (244 atoms): 562 s on 16 vCPUs (AMD EPYC).", "r²SCAN+rVV10 potentials and edges of a bulk crystal in our DFT code, 2 runs (6 to 40 atoms): 6 to 16 s each on 16 vCPUs (AMD EPYC, Intel Xeon).", "HSE06 band edges of a bulk crystal in our DFT code, 2 runs (6 to 40 atoms): 20 to 53 s each on 16 vCPUs (Intel Xeon).", "r²SCAN+rVV10 relaxation of a slab in our DFT code (244 atoms): 2,114 s on 60 vCPUs (AMD EPYC).", "r²SCAN+rVV10 relaxation of a slab in our DFT code, 8 runs (100 to 244 atoms): 54 to 3,991 s each on 16 vCPUs (AMD EPYC, Intel Xeon).", "r²SCAN+rVV10 single point of a slab in our DFT code, 5 runs (100 to 244 atoms): 34 to 389 s each on 16 vCPUs (AMD EPYC).", "r²SCAN+rVV10 relaxation of a slab in our DFT code, with no result as it stopped with an error, 2 runs: 351 to 410 s each on 16 vCPUs (AMD EPYC, Intel Xeon)."]}